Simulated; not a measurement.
{"film": "amorphous In–Ga–Zn oxide (In:Ga:Zn = 1:3:2)", "defect": "an added O₂ molecule", "series": "O₂ molecules in amorphous In–Ga–Zn oxide (In:Ga:Zn = 1:3:2), from site to site", "method": "Plane-wave PAW DFT in our DFT code, at the one k-point (¼, ¼, ¼) and at the film's own fixed lattice. r²SCAN found the structures, with the middle of a smooth cutoff at 330 eV in the searches and then at 540 eV. HSE06, DD-PBE0 and HISS are single points at those structures, at 510 eV. DD-PBE0 has 1/ε∞ = 0.294 of exact exchange, by the film's calculated ε∞, and HISS is a double range-separated hybrid. An even number of electrons was relaxed without spin, and then tested for a lower magnetic state in r²SCAN, but not in the hybrids. \"HSE06, relaxed\" is no single point, but has each structure converged again in HSE06. At each charge DFT relaxed starting structures about the site. Where a first round of those gave a form of the wanted sort, with an even number of electrons, a learned potential proposed more. The lowest form of that sort was taken, which needn't be the lowest in the cell. Where hops were searched, it then settled, step by step, into any lower minimum that it reaches with its charge kept, either over less than 0.2 eV or, if that minimum is no hop away, by a way no higher than its lowest hop. The film wasn't annealed about it. The two added O stay bonded: as a molecule at 0, a superoxide at −1 and a peroxide at −2. Unlike other even forms, the molecule was relaxed with spin, as a triplet, and has to keep at least 1.4 of its spin of 2 on its own atoms. Two separate added O may lie lower, and so may the charge −4, as two oxide ions. The first starts lay within about 3.5 Å of the chosen O, and were followed wherever they relaxed to. No dispersion correction was added, which would lower a molecule's energy in the film. Its turning and rattling are treated as harmonic vibrations, which is crude in a wide void. A hop moves the defect by over 1.5 Å, or changes which anions are bonded to each other. It keeps its charge all the way, and in r²SCAN has a barrier back of at least 0.15 eV. Ways on which the charge leaves for a band weren't aimed at, and don't count. A hop may only cross the void that it's in, and leaving that can take several times as much, so the lowest doesn't show how mobile it is. It starts beside its cell's widest void, so the barriers to leaving that are probably higher than those between narrower places. Only the triplet's moves to other voids were aimed at, and at most sites only to those in which the molecule has at least 1.6 of its spin. That shuts out narrow voids, and any where it shares its spin with the film's O. A way counts if it keeps 1.4 at every minimum, though it may have less at a saddle. Splitting, or bonding to the film's O as a singlet, may be easier. A hop's barrier is r²SCAN's highest saddle over the start, with no zero-point energy or correction for images. Where it has several, those within 0.1 eV of that one were tested too, and some lower ones, as where its prefactor is large. Its rate adds the waiting time over any of them that lengthens the wait by a quarter or more in some method. An untested one may still be the slowest. A rate is along that one way, and counts no time in any minimum but the start. A hop's end may fall further. A single hop may be undone, so these aren't the activation energies of diffusion. Climbing-image nudged elastic bands (NEBs) ran towards the likeliest neighbouring minima. A saddle was sought at each hump, and any that converged was relaxed down both sides, until saddles, or NEBs with no hump, joined the two ends, or a few rounds had run. The lowest hops found are given, with each sort of end in turn. Rates are from harmonic transition-state theory with quantum modes and no thermal expansion, times Skodje and Truhlar's tunnelling factor for a parabolic barrier. A prefactor is one saddle's rate divided by exp(−barrier/kT), so it includes the zero-point energy, which the barrier leaves out. Every method's rate has r²SCAN's prefactor, in which any other mode within 15 cm⁻¹ of zero counts as 15. The modes are the whole cell's, at the lower cutoff. Structures and charges are r²SCAN's. A way that was still unjoined after a few rounds of NEBs was dropped, unless those put it under every joined hop, in which case more were run. In, Ga and Zn count as bonded to O, F or N within 2.65, 2.35 and 2.5 Å, and to Cl within 0.35 more. Two anions are bonded within 2.1 Å, or 2.3 with Cl. A metal's count of O leaves out an added O₂. Its bond to O is broken or made if it passes that length by 0.15 Å on both sides.", "film's_making": "The film is modelled by 8 cubic, periodic and stoichiometric cells of 168 atoms, with no surface and no hydrogen of their own. A learned potential cooled each from a melt, at 10 K/ps from 1,900 to 700 K, at no pressure. r²SCAN relaxed the cells to zero pressure, though a cube keeps a shear stress of about 1 GPa, and aged them: it put a vacancy (neutral, and +2) or a proton at each O, or a hydride beside each metal atom, relaxed, undid that and relaxed again, and kept any form that was over 0.04 eV lower with no O–O or metal–metal bond. A wider search can still find lower ones. A sputtered or ALD film isn't made so, and its structure may differ.", "known_errors": "At 14 sites of seven such defects in two compositions, r²SCAN's search was repeated with about twice the starts and paths. Two, of F and Cl in an O's place, found lower starts and hadn't ended. Of the others' 14 lowest barriers, eight stayed within 0.05 eV, and six fell, by 3 to 23%, so a lower hop is often missed. Converged again in cells four times as large, in r²SCAN at the lower cutoff, 13 barriers moved by 0.06 eV (root mean square; 4% of their mean), and one of them by about 20%. Another, which moves 26 atoms, didn't converge there. At the same structures, 94 r²SCAN barriers, none of them O₂'s, differed in VASP by 0.05 eV (root mean square; 4% of their mean), and the oxide ion's by 9%. Against the RPA at the same structures, 131 barriers of F, Cl, N₂ and the oxide ion differed by 8% in r²SCAN, 4% in HSE06, 5% in DD-PBE0 and 14% in HISS (root mean squares, over their mean of 1.3 eV). These defects' prefactors weren't tested, and nor was the harmonic approximation.", "lab_check": "We know of no measured barrier or rate that is surely this defect's, so these values are unchecked.", "cell": {"atoms": "In12 Ga36 Zn24 O96", "side_Å": 12.81, "film's_density_g/cm³": 5.48}, "site": "cell 2, site 167, an O that was chosen beside its cell's widest void", "charges": [{"charge": "0", "start": {"it_is": "a triplet O₂ molecule", "bonds": ["O–O at 1.209 Å"], "its_anions": [{"atom": "O", "its_metals_(and_how_many_O_each_has)": "none", "Bader_charge_e": -0.12, "spin": 0.86}, {"atom": "O", "its_metals_(and_how_many_O_each_has)": "none", "Bader_charge_e": -0.01, "spin": 0.96}]}, "other_charges'_lowest_forms,_with_electrons_at_the_conduction_edge": {"−1": {"away_Å": 0.9, "over_this_start,_with_that_move_but_no_barrier_eV": {"r²SCAN": -0.53, "HSE06": -0.72, "DD-PBE0": -1.17, "HISS": -1.02, "HSE06, relaxed": -0.74}}, "−2": {"away_Å": 1.5, "over_this_start,_with_that_move_but_no_barrier_eV": {"r²SCAN": -1.04, "HSE06": -1.46, "DD-PBE0": -2.39, "HISS": -2.21, "HSE06, relaxed": -1.5}}}, "search": "12 relaxations at neighbouring places, 5 NEBs and 3 saddles, some of which may be the same", "hops": [{"hop": "O₂ moves to another place", "its_move_Å": 5.88, "saddles_on_the_way": 1, "film's_change": {"furthest_move": "O by 6.64 Å", "move_over_0.5_Å": "3 O", "bonds_broken": "1 Zn–O"}, "saddle": {"its_unstable_mode_moves_most": "O", "bonds": ["O–O at 1.272 Å"], "its_anions": [{"atom": "O", "its_metals_(and_how_many_O_each_has)": "Zn at 2.36 Å (4 O)", "Bader_charge_e": -0.17, "spin": 0.74}, {"atom": "O", "its_metals_(and_how_many_O_each_has)": "Ga at 2.21 Å (4 O), Ga at 2.22 Å (4 O)", "Bader_charge_e": -0.3, "spin": 0.61}], "moving_O's_metals": "Ga at 2.21 Å (4 O), Ga at 2.22 Å (4 O)", "atoms_within_3.5_Å_of_the_moving_O_xyz": "O 0.00 0.00 0.00; O -0.78 0.91 0.44; Ga 1.41 0.42 1.66; Ga -0.97 -1.42 -1.40; O 1.40 1.91 0.50; O -2.34 -0.80 -0.30; O 0.65 -1.33 2.05; O 0.42 -0.77 -2.50; Zn 0.14 2.42 -1.12; Ga -2.56 -0.34 1.42; O -0.22 -2.92 -0.66; O -1.46 1.58 -2.22; Zn 2.31 0.27 -2.11; Ga 0.41 -2.94 1.09; O 1.32 1.85 -2.58; Zn -2.99 0.35 -1.71", "imaginary_wavenumber_cm⁻¹": 78}, "end": {"it_is": "a triplet O₂ molecule", "bonds": ["O–O at 1.216 Å"], "its_anions": [{"atom": "O", "its_metals_(and_how_many_O_each_has)": "none", "Bader_charge_e": -0.12, "spin": 0.82}, {"atom": "O", "its_metals_(and_how_many_O_each_has)": "none", "Bader_charge_e": -0.09, "spin": 0.87}]}, "end_over_the_start_eV": {"r²SCAN": 1.61, "HSE06": 1.7, "DD-PBE0": 1.7, "HISS": 1.75}, "barrier_eV": {"r²SCAN": 3.31, "HSE06": 3.67, "DD-PBE0": 3.72, "HISS": 3.83, "HSE06, relaxed": 3.52}, "barrier's_range_across_methods": {"eV": 0.52, "percent_of_their_mean": 14}, "zero-point_change_eV": 0.04, "rates": {"100 °C": {"prefactor_THz": 1.1, "log10_of_the_rate_per_second": {"r²SCAN": -32.7, "HSE06": -37.5, "DD-PBE0": -38.2, "HISS": -39.7, "HSE06, relaxed": -35.5}, "range_in_decades": 7.0}, "250 °C": {"prefactor_THz": 1.4, "log10_of_the_rate_per_second": {"r²SCAN": -19.8, "HSE06": -23.2, "DD-PBE0": -23.7, "HISS": -24.8, "HSE06, relaxed": -21.8}, "range_in_decades": 5.0}, "400 °C": {"prefactor_THz": 1.5, "log10_of_the_rate_per_second": {"r²SCAN": -12.6, "HSE06": -15.3, "DD-PBE0": -15.7, "HISS": -16.5, "HSE06, relaxed": -14.2}, "range_in_decades": 3.9}}, "notes": ["At the end, relaxing in HSE06 led to another structure, with a move of 0.5 Å, so that has no value."]}], "notes": ["In r²SCAN, HSE06, DD-PBE0, HISS and relaxed HSE06, another charge's lowest form lies under the top of every hop that was found, so it may sooner change its charge in a film that has free electrons. Doing so in place may take more."]}], "note_on_the_runs": "A run of rough relaxations has up to four, with the time of all and the steps of the longest.", "run_times": ["rough r²SCAN relaxations of a search, in our DFT code, 3 runs (170 atoms): 1,983 to 2,982 s each on 8 vCPUs (AMD EPYC, Intel Xeon).", "rough r²SCAN bands, with their saddles and descents, in our DFT code, 5 runs (170 atoms): 392 to 16,931 s each on 8 vCPUs (Intel Xeon).", "r²SCAN saddle search and single point, in our DFT code (170 atoms): 534 s on 16 vCPUs (Intel Xeon).", "single points in HSE06, DD-PBE0, HISS, with the search for lower states, in our DFT code, 2 runs (170 atoms): 193 to 241 s each on one H100.", "HSE06 saddle search and single point, in our DFT code (170 atoms): 143 s on one H100.", "r²SCAN relaxation and single point, in our DFT code (170 atoms): 508 s on 16 vCPUs (AMD EPYC).", "HSE06 relaxation and single point, in our DFT code (170 atoms): 74 s on one H100.", "the whole cell's rough r²SCAN force constants, by finite differences, in our DFT code, 2 runs (170 atoms): 303 to 342 s each on one H100."]}